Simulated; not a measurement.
{"formula": "LaPd9Cu3", "space_group": "C2/m", "property": "plasma frequency and Fermi velocity", "method": {"name": "r²SCAN", "program": "The DFT code and BoltzTraP2 26.3.1", "known_error": "In our tests on 28 metals, its plasma frequencies missed the measured ones by 13% in the median and were mostly too high, most of all in the magnets Fe and FeSn, at 1.7 and 2.6 times the measured."}, "notes": ["BoltzTraP2 interpolated the bands from 826 irreducible k-points. The sums over the Fermi surface are at 300 K, without spin–orbit coupling. The plasma frequency is Drude's, unscreened. All electrons are taken to have one mean free path λ, which isn't calculated. Correlations that make electrons heavier are left out."], "values": {"plasma_frequency_eV": 3.28, "rms_fermi_velocity_1e5_m_per_s": 3.05, "resistivity_times_mean_free_path_1e-16_ohm_m2": 15.8, "lowest_plasma_frequency_eV": 2.98, "highest_plasma_frequency_eV": 3.55, "resistivity_times_mean_free_path_along_best_axis_1e-16_ohm_m2": 14.0, "resistivity_times_mean_free_path_along_worst_axis_1e-16_ohm_m2": 19.5}, "structure": {"cell": {"a": 5.037, "b": 12.738, "c": 6.735, "beta": 110.37}, "sites": [["La", "2a", 0, 0, 0], ["Pd", "2c", 0, 0, 0.5], ["Pd", "8j", 0.1012, 0.3882, 0.2177], ["Pd", "8j", 0.1642, 0.1779, 0.3441], ["Cu", "2d", 0, 0.5, 0.5], ["Cu", "4e", 0.25, 0.25, 0]], "relaxed_in": "r²SCAN", "starting_structure": "a guess, made by putting other elements into another crystal's structure, and relaxing or resizing it with learned potentials"}, "ground_state": {"method": "r²SCAN", "program": "dft", "energy_above_hull_meV_per_atom": 9, "magnetic_order": "none"}, "notes_on_the_results": {"notes": ["The plasma frequency is 3.55 eV at 2° from a, 3.27 along b and 2.98 at 2° from the normal to the ab plane, with a root mean square of 3.28. On their own k-mesh, these sums have 0.69 states per eV and atom at the Fermi level.", "The resistivity times λ is 14.0 × 10⁻¹⁶ Ω m² at 8° from a, 14.8 along b and 19.5 at 8° from the normal to the ab plane, with a harmonic mean of 15.8."]}, "run_times": {"this_property": ["r²SCAN single point with band energies, 6 runs (13 atoms, 240 k-points): from 17 s (bands at 125 k-points) to 54 s (bands at 318 k-points) on 16 vCPUs, summing to 3.0 min.", "BoltzTraP2, band interpolation and Boltzmann transport, 3 runs (13 atoms): from 5 s (8 bands, 125 irreducible k-points) to 11 s (9 bands, 826 irreducible k-points) on 4 vCPUs (Intel Xeon), summing to 23 s.", "Together these used 50 vCPU-minutes."]}}